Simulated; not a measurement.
{"formula": "Hf3NiGa2Al3", "space_group": "P-62m", "property": "Bader charges", "method": {"name": "r²SCAN, with Bader's analysis of the density", "program": "our DFT code", "known_error": "In our tests on over 100 crystals, our DFT code's and VASP's mean charges of an element differed by 0.01 e in the median, and by about 0.3 e at most, in perchlorates, where our DFT code's match a calculation with all the electrons."}, "notes": ["A Bader charge is not an oxidation state: in a salt it's usually smaller, and in an alloy it also counts how the atoms share the space.", "Our own script averages the atoms' charges, and gives any maximum of the density on a bond between two like atoms of a non-metal or metalloid to those atoms.", "Electrons between the atoms, as in an electride, count as an atom's unless the density has a maximum there.", "The values leave out spin–orbit coupling."], "values": {"mean_charges_e": {"Hf": 1.39, "Ni": -3.08, "Ga": -2.28, "Al": 1.16}, "mean_basin_volumes_Å3": {"Hf": 15.3, "Ni": 24.1, "Ga": 24.3, "Al": 9.9}}, "structure": {"cell": {"a": 6.604, "c": 3.925}, "sites": [["Hf", "3f", 0.4026, 0, 0], ["Ni", "1a", 0, 0, 0], ["Ga", "2d", "1/3", "2/3", 0.5], ["Al", "3g", 0.7625, 0, 0.5]], "relaxed_in": "r²SCAN", "starting_structure": "a guess, made by putting other elements into another crystal's structure, and relaxing or resizing it with learned potentials"}, "ground_state": {"method": "r²SCAN", "program": "our DFT code", "energy_above_hull_meV_per_atom": 8, "magnetic_order": "none"}, "run_times": {"this_property": ["Our DFT code, r²SCAN single point with Bader charges (9 atoms, 832 k-points): 51 s on 4 vCPUs (AMD EPYC)."]}}